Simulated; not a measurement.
{"series": "Core-level shifts of Al in rock-salt MgO", "what_changes": "its site, its partner and the charge", "about": "These values are gathered from the members' own records, and the series may have further members that aren't given here. A pair of members is compared in the methods that have both. The methods disagree on it if two put it in opposite orders, each by more than any stated margin, and it's otherwise too close to tell if one is within that margin. Signs are counted likewise. A percentage is null where the mean size is within the margin. Agreement between methods doesn't show that they're right.", "quantities": [{"quantity": "its Al 2p shift, against the line of Al_Mg(+1) in the same crystal, in eV", "methods_and_checks": ["Each is a ΔSCF shift in VASP, with a whole core hole, on r²SCAN's structure in a cell of 160 sites, and is positive for a higher binding energy. A small v is a vacancy. This method missed its lab check: r²SCAN's shifts of hosts' atoms were a mean 56% off those measured for the same bonds at surfaces, at interfaces and in films, mostly too large at charged defects and too small at neutral ones, and its shifts of guests were 89% off. That of Si–H in silicon had the wrong sign, and no metal's line was checked. In our tests on a few gas molecules, the frozen core of this PAW file for Al put two Al 2p shifts a mean 0.15 eV (12%) off all-electron ΔSCF's in PySCF."], "members": [{"member": "Al_Mg–B_Mg(+2)", "note": "The Al has 6 O at 1.92 to 2.05 Å.", "r²SCAN": 0.06, "HSE06": 0.06, "PBEsol": 0.07}, {"member": "Al_Mg–F_O(0)", "note": "The Al has 5 O at 1.92 to 2.22 Å.", "r²SCAN": -2.53, "HSE06": -2.4, "PBEsol": -2.11}, {"member": "Al_Mg–Ga_Mg(0)", "note": "The Al has 6 O at 1.93 to 2.00 Å.", "r²SCAN": -0.48, "HSE06": -0.47, "PBEsol": -0.46}, {"member": "Al_Mg–H_i(0)", "note": "The Al has 6 O at 1.79 to 2.02 Å.", "r²SCAN": -0.76, "HSE06": -0.76, "PBEsol": -0.73}, {"member": "Al_Mg–Li_Mg(0)", "note": "The Al has 6 O at 1.93 to 2.02 Å.", "r²SCAN": -0.43, "HSE06": -0.42, "PBEsol": -0.42}, {"member": "Al_Mg–N_O(0)", "note": "The Al has 1 N at 1.90 Å and 5 O at 2.02 to 2.06 Å.", "r²SCAN": -0.98, "HSE06": -0.95, "PBEsol": -0.92}, {"member": "Al_Mg–Na_Mg(0)", "note": "The Al has 6 O at 1.94 to 2.01 Å.", "r²SCAN": -0.42, "HSE06": -0.41, "PBEsol": -0.41}, {"member": "Al_Mg–v_Mg(-1)", "note": "The Al has 6 O at 1.90 to 2.07 Å.", "r²SCAN": -0.85, "HSE06": -0.84, "PBEsol": -0.83}, {"member": "Al_Mg–v_O(+1)", "note": "The Al has 5 O at 1.94 to 1.98 Å.", "r²SCAN": -0.66, "HSE06": -0.59, "PBEsol": -0.55}], "agreement": {"margin": 0.1, "all methods": {"on_each_member's_sign": {"agree": 8, "disagree": 0, "too_close_to_tell": 1}, "on_each_pair's_order": {"agree": 29, "disagree": 0, "too_close_to_tell": 7}}, "HSE06 against r²SCAN": {"on_each_member's_sign": {"agree": 8, "disagree": 0, "too_close_to_tell": 1}, "on_each_pair's_order": {"agree": 31, "disagree": 0, "too_close_to_tell": 5}, "mean_difference": 0.03, "mean_absolute_difference_as_percent_of_the_mean_size": 3.8, "mean_absolute_difference_in_changes_between_members_as_percent_of_their_mean_size": 5.9}, "PBEsol against r²SCAN": {"on_each_member's_sign": {"agree": 8, "disagree": 0, "too_close_to_tell": 1}, "on_each_pair's_order": {"agree": 29, "disagree": 0, "too_close_to_tell": 7}, "mean_difference": 0.0767, "mean_absolute_difference_as_percent_of_the_mean_size": 9.6, "mean_absolute_difference_in_changes_between_members_as_percent_of_their_mean_size": 15.6}}}]}